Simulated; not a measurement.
{"formula": "Mg2MnAl3", "space_group": "Cmcm", "property": "altermagnetism and spin splitting", "method": {"name": "r²SCAN", "program": "dft", "known_error": "Its classing of a given order agreed with a second analysis for all 137 antiferromagnets in our tests, so it is as sure as the calculated order and structure."}, "notes": ["In the calculated order, spins are opposed in all of the Mn–Mn pairs at 5.17 Å and in none at 5.20 Å. The real crystal's pattern can be another.", "The remaining notes are on the crystal's structure and ground state.", "r²SCAN can give a metal moments that are too large, or that the real one lacks, and can choose the wrong order."], "structure": {"cell": {"a": 5.369, "b": 8.912, "c": 8.622}, "sites": [["Mg", "8f", 0, 0.3305, 0.0639], ["Mn", "4c", 0, 0.8402, 0.25], ["Al", "4a", 0, 0, 0], ["Al", "8g", 0.242, 0.5913, 0.25]], "relaxed_in": "r²SCAN", "starting_structure": "a guess, made by putting other elements into another crystal's structure, and relaxing or resizing it with learned potentials"}, "values": {"is_altermagnet": false, "largest_spin_moment_within_a_sphere_μB": 3.1}, "ground_state": {"method": "r²SCAN", "program": "dft", "energy_above_hull_meV_per_atom": 0, "magnetic_order": "antiferromagnetic"}, "notes_on_the_results": {"notes": ["It isn't an altermagnet, since an inversion takes one spin's atoms to the other's, which makes the two spins' bands the same at every k-point. None of the orders that were searched is one."]}}